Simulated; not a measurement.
{"series": "Wet etching by HF₂⁻ with NH₄⁺, with 3 further water molecules: Si–GeH₃, with H or OH on the centre", "what_changes": "the number of OH groups on the centre", "about": "These values are gathered from the members' own records, and the series may have further members that aren't given here. A pair of members is compared in the methods that have both. The methods disagree on it if two put it in opposite orders, each by more than any stated margin, and it's otherwise too close to tell if one is within that margin. Signs are counted likewise. A percentage is null where the mean size is within the margin. Agreement between methods doesn't show that they're right.", "quantities": [{"quantity": "the free-energy barrier at 25 °C, in kJ/mol, as the largest rise from the separate reactants, their complex or an intermediate", "methods_and_checks": ["Each cluster is a free molecule, whose name gives the bond that breaks after a dash, or as atoms 1 and 2 of its SMILES, and one step's rate isn't a film's etch rate. The functionals' values are def2-TZVPD single points by PySCF 2.15.1, in SMD water unless another continuum is named, on B3LYP-D4's structures, which a learned potential proposed, and with B3LYP-D4's vibrations. Any CCSD(T) is Psi4 1.11's DLPNO, with MP2's correction to the basis limit and ωB97M-V's solvation. The separate reactants are the cluster alone, and the etchant with its waters, each at 1 mol/L but for water, which is pure. Every method's barrier is along the path whose top is the lowest found by ωB97M-V, though it may start from a minimum beside that path, and every method's highest free energy is on that same path, which needn't be the lowest by the other methods. These calculations missed their check against measurements. ωB97M-V's barriers are 13 kJ/mol (17%) off on average for molecules in water, and order 49 of 53 clearly different pairs rightly, but its differences are about as far off as the measured ones are large. Against films' etch rates it's 27 kJ/mol (30%) off for Si, Ge and their compounds, and 44 (54%) too low for metals' oxides. It orders only 24 of 35 clear pairs of films rightly, and wrongly makes nitride faster than silica in dilute HF, and Ge slower than Si in H₂O₂.", "The etchant's parts start together, and the cost of bringing them together from a dilute bath is left out."], "members": [{"member": "SiH₃–GeH₃", "note": "Associative. Its zero leaves out the coming together of HF₂⁻ and NH₄⁺ from a dilute bath, whose free energy is +11 kJ/mol by ωB97M-V at 1 mol/L, from three waters round each. Its record lists a doubt.", "ωB97M-V": 81.1, "PBE0-D3(BJ)": 88.6, "r²SCAN-D4": 83.3, "LC-ωPBE-D3(BJ)": 102.7, "ωB97M-V in C-PCM": 83.7}, {"member": "SiH₂(OH)–GeH₃", "note": "Associative. Its zero leaves out the coming together of HF₂⁻ and NH₄⁺ from a dilute bath, whose free energy is +11 kJ/mol by ωB97M-V at 1 mol/L, from three waters round each.", "ωB97M-V": 57.3, "PBE0-D3(BJ)": 52.9, "r²SCAN-D4": 51.5, "LC-ωPBE-D3(BJ)": 70.0, "ωB97M-V in C-PCM": 65.3}, {"member": "SiH(OH)₂–GeH₃", "note": "Associative. Its zero leaves out the coming together of HF₂⁻ and NH₄⁺ from a dilute bath, whose free energy is +11 kJ/mol by ωB97M-V at 1 mol/L, from three waters round each.", "ωB97M-V": 52.6, "PBE0-D3(BJ)": 51.8, "r²SCAN-D4": 46.0, "LC-ωPBE-D3(BJ)": 67.1, "ωB97M-V in C-PCM": 60.6}, {"member": "Si(OH)₃–GeH₃", "note": "Associative. Its zero leaves out the coming together of HF₂⁻ and NH₄⁺ from a dilute bath, whose free energy is +11 kJ/mol by ωB97M-V at 1 mol/L, from three waters round each.", "ωB97M-V": 41.5, "PBE0-D3(BJ)": 44.8, "r²SCAN-D4": 40.0, "LC-ωPBE-D3(BJ)": 61.1, "ωB97M-V in C-PCM": 49.3}], "agreement": {"margin": 4.0, "all methods": {"on_each_member's_sign": {"agree": 4, "disagree": 0}, "on_each_pair's_order": {"agree": 5, "disagree": 0, "too_close_to_tell": 1}}, "PBE0-D3(BJ) against ωB97M-V": {"on_each_member's_sign": {"agree": 4, "disagree": 0}, "on_each_pair's_order": {"agree": 5, "disagree": 0, "too_close_to_tell": 1}, "mean_difference": 1.4, "mean_absolute_difference_as_percent_of_the_mean_size": 6.9, "mean_absolute_difference_in_changes_between_members_as_percent_of_their_mean_size": 32.2}, "r²SCAN-D4 against ωB97M-V": {"on_each_member's_sign": {"agree": 4, "disagree": 0}, "on_each_pair's_order": {"agree": 6, "disagree": 0}, "mean_difference": -2.92, "mean_absolute_difference_as_percent_of_the_mean_size": 6.9, "mean_absolute_difference_in_changes_between_members_as_percent_of_their_mean_size": 24.9}, "LC-ωPBE-D3(BJ) against ωB97M-V": {"on_each_member's_sign": {"agree": 4, "disagree": 0}, "on_each_pair's_order": {"agree": 5, "disagree": 0, "too_close_to_tell": 1}, "mean_difference": 17.1, "mean_absolute_difference_as_percent_of_the_mean_size": 29.4, "mean_absolute_difference_in_changes_between_members_as_percent_of_their_mean_size": 25.7}, "ωB97M-V in C-PCM against ωB97M-V": {"on_each_member's_sign": {"agree": 4, "disagree": 0}, "on_each_pair's_order": {"agree": 6, "disagree": 0}, "mean_difference": 6.6, "mean_absolute_difference_as_percent_of_the_mean_size": 11.4, "mean_absolute_difference_in_changes_between_members_as_percent_of_their_mean_size": 13.3}}}, {"quantity": "the path's highest free energy above the separate reactants at 25 °C, in kJ/mol", "methods_and_checks": ["Each cluster is a free molecule, whose name gives the bond that breaks after a dash, or as atoms 1 and 2 of its SMILES, and one step's rate isn't a film's etch rate. The functionals' values are def2-TZVPD single points by PySCF 2.15.1, in SMD water unless another continuum is named, on B3LYP-D4's structures, which a learned potential proposed, and with B3LYP-D4's vibrations. Any CCSD(T) is Psi4 1.11's DLPNO, with MP2's correction to the basis limit and ωB97M-V's solvation. The separate reactants are the cluster alone, and the etchant with its waters, each at 1 mol/L but for water, which is pure. Every method's barrier is along the path whose top is the lowest found by ωB97M-V, though it may start from a minimum beside that path, and every method's highest free energy is on that same path, which needn't be the lowest by the other methods. These calculations missed their check against measurements. ωB97M-V's barriers are 13 kJ/mol (17%) off on average for molecules in water, and order 49 of 53 clearly different pairs rightly, but its differences are about as far off as the measured ones are large. Against films' etch rates it's 27 kJ/mol (30%) off for Si, Ge and their compounds, and 44 (54%) too low for metals' oxides. It orders only 24 of 35 clear pairs of films rightly, and wrongly makes nitride faster than silica in dilute HF, and Ge slower than Si in H₂O₂.", "The etchant's parts start together, and the cost of bringing them together from a dilute bath is left out."], "members": [{"member": "SiH₃–GeH₃", "ωB97M-V": 81.1, "PBE0-D3(BJ)": 88.6, "r²SCAN-D4": 83.3, "LC-ωPBE-D3(BJ)": 102.7, "ωB97M-V in C-PCM": 83.7}, {"member": "SiH₂(OH)–GeH₃", "ωB97M-V": 57.3, "PBE0-D3(BJ)": 52.9, "r²SCAN-D4": 51.5, "LC-ωPBE-D3(BJ)": 70.0, "ωB97M-V in C-PCM": 65.3}, {"member": "SiH(OH)₂–GeH₃", "ωB97M-V": 52.6, "PBE0-D3(BJ)": 51.8, "r²SCAN-D4": 46.0, "LC-ωPBE-D3(BJ)": 67.1, "ωB97M-V in C-PCM": 60.6}, {"member": "Si(OH)₃–GeH₃", "ωB97M-V": 41.5, "PBE0-D3(BJ)": 44.8, "r²SCAN-D4": 40.0, "LC-ωPBE-D3(BJ)": 61.1, "ωB97M-V in C-PCM": 49.3}], "agreement": {"margin": 4.0, "all methods": {"on_each_member's_sign": {"agree": 4, "disagree": 0}, "on_each_pair's_order": {"agree": 5, "disagree": 0, "too_close_to_tell": 1}}, "PBE0-D3(BJ) against ωB97M-V": {"on_each_member's_sign": {"agree": 4, "disagree": 0}, "on_each_pair's_order": {"agree": 5, "disagree": 0, "too_close_to_tell": 1}, "mean_difference": 1.4, "mean_absolute_difference_as_percent_of_the_mean_size": 6.9, "mean_absolute_difference_in_changes_between_members_as_percent_of_their_mean_size": 32.2}, "r²SCAN-D4 against ωB97M-V": {"on_each_member's_sign": {"agree": 4, "disagree": 0}, "on_each_pair's_order": {"agree": 6, "disagree": 0}, "mean_difference": -2.92, "mean_absolute_difference_as_percent_of_the_mean_size": 6.9, "mean_absolute_difference_in_changes_between_members_as_percent_of_their_mean_size": 24.9}, "LC-ωPBE-D3(BJ) against ωB97M-V": {"on_each_member's_sign": {"agree": 4, "disagree": 0}, "on_each_pair's_order": {"agree": 5, "disagree": 0, "too_close_to_tell": 1}, "mean_difference": 17.1, "mean_absolute_difference_as_percent_of_the_mean_size": 29.4, "mean_absolute_difference_in_changes_between_members_as_percent_of_their_mean_size": 25.7}, "ωB97M-V in C-PCM against ωB97M-V": {"on_each_member's_sign": {"agree": 4, "disagree": 0}, "on_each_pair's_order": {"agree": 6, "disagree": 0}, "mean_difference": 6.6, "mean_absolute_difference_as_percent_of_the_mean_size": 11.4, "mean_absolute_difference_in_changes_between_members_as_percent_of_their_mean_size": 13.3}}}]}